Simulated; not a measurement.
{"material": "P-3m1 CaMg₂Bi₂(10-11) on Pmc2₁ ScAlN₂(100) [wurtzite (11-20)]", "family": "junctions of semiconductors and insulators", "design": {"substrate": "ScAlN2", "film": "CaMg2Bi2", "fit": 1}, "method": "One abrupt interface between two stoichiometric slabs in vacuum, at 0 K, with the film strained to the substrate. Indices are on the axes of each space group's standard setting. Each crystal was relaxed beforehand in r²SCAN+rVV10 in VASP. The learned potential PET-MAD ranked its faces and endings, and with D3 chose the arrangement, and but for magnetic metals and some other magnets set the film's thinning and inner displacements and each slab's far face, which DFT holds as they are. r²SCAN+rVV10 in our DFT code (PAW, 480 eV, dipole correction) relaxed up to 6 Å on each side of the interface, and the same atoms of each slab alone, for up to three pairs of endings. The values are those of the pair with the highest work of separation less the cost of its two cuts, which is the potential's less what the bare slabs gain in DFT. Band edges are those of the unstrained bulk crystals in HSE06, plus any spin–orbit shift, lined up by the atoms' potentials in each slab's middle, and followed to the interface along any field there. The spin–orbit shifts of CaMg₂Bi₂ are HSE06's own, on that build. They're how far the whole zone's edges move, against the mean potential, when the coupling is turned on.", "check_against_measurements": {"summary": "The valence offsets were compared with published measurements on 103 pairs, whatever face was measured, and the conduction offsets on 40, many of them derived from measured gaps. They were 0.91 and 0.93 eV off (root mean square). Half of the valence offsets were within 0.38 eV, but 19 missed by over 1 eV, and the worst by 3.9 eV. Sorted afterwards, those with a face that is said to be made neutral by a partly filled plane, or with a warning of a field, did no better than predicting no change, and those with a gap of over 6 eV were about 1.2 eV off. The work and the dipole are unchecked. About a fifth of the library was added after this comparison: most of its magnets, ordered alloys and semimetals, every crystal of over 24 atoms, and those with Pr, Nd or a noble gas.", "properties": {"valence offset": {"bar": "missed, with a mean error in a change of 0.92 eV, against a bar of 0.35 and 1.76 for predicting no change", "least_change_taken_as_resolved": "0.95 eV"}, "conduction offset": {"bar": "missed, with a mean error in a change of 0.70 eV, against a bar of 0.35 and 1.42 for predicting no change", "least_change_taken_as_resolved": "0.95 eV"}}}, "warnings": ["Under this face, ScAlN₂'s ordered cell has planes with unlike shares of Sc and Al, where a random alloy's are alike. So its bare levels and the values belong to this ordering and ending, and needn't be the alloy's.", "ScAlN₂ is a small ordered cell, which stands for a crystal whose mixed atoms are usually disordered. Its gap and band edges may differ from a random one's by a few tenths of an eV.", "Nothing tests how far the two crystals would react in time, or whether this interface could be grown. Other faces, endings or oxygen contents can give very different values."], "caution": "Some of these results are doubtful; see the notes after them.", "substrate": {"formula": "ScAlN2", "space_group": "Pmc2_1", "lattice_lengths_A": [3.322, 5.916, 4.934], "face": "(100)", "cells_in_the_ending": 1, "outer_planes_before_relaxing": "Sc₂N₂, Al₂N₂ at 1.7 Å", "on_the_relaxed_bare_face": "each element's outermost atom lies at a depth of 0.0 Å for Sc, 0.1 Å for N and 1.7 Å for Al", "hse06_gap_eV": 4.21, "r2scan_rvv10_gap_without_spin_orbit_coupling_eV": 3.37, "spin_orbit_coupling_included": false, "bare_ionisation_energy_eV": 3.92, "bare_electron_affinity_eV": -0.29}, "film": {"formula": "CaMg2Bi2", "space_group": "P-3m1", "lattice_lengths_A": [4.734, 4.734, 7.651], "face": "(10-11)", "cells_in_the_ending": 1, "outer_planes_before_relaxing": "Mg, Bi at 0.7 Å, Ca at 1.1 Å, Bi at 1.4 Å", "on_the_relaxed_bare_face": "each element's outermost atom lies at a depth of 0.0 Å for Mg, 0.2 Å for Bi and 0.7 Å for Ca", "note": "The lattice lengths are the unstrained crystal's, and the bare levels the strained film's.", "hse06_gap_eV": 0.5, "r2scan_rvv10_gap_without_spin_orbit_coupling_eV": 1.05, "spin_orbit_coupling_included": true, "bare_ionisation_energy_eV": 3.39, "bare_electron_affinity_eV": 2.89}, "fit": "2 cells of CaMg₂Bi₂(10-11) on 3 of ScAlN₂(100), with [1-210] along [001], in 87.6 Å² and 214 atoms; the film is strained by +4.2% and +2.2% in the plane and −1.4% along its normal", "values": {"valence_offset_eV": 1.72, "conduction_offset_eV": -1.99, "work_of_separation_J_per_m2": 1.08, "shortest_distance_across_A": 2.04, "interface_dipole_eV": 1.18, "alignment": "straddling (type I), with the lower conduction edge in CaMg₂Bi₂ and the higher valence edge in CaMg₂Bi₂"}, "standard_errors": {}, "definitions": {"valence_offset_eV": "The film's valence edge less the substrate's.", "conduction_offset_eV": "The film's conduction edge less the substrate's.", "work_of_separation_J_per_m2": "The energy to part the interface into two relaxed slabs, with the film still strained.", "shortest_distance_across_A": "The shortest distance between an atom of the substrate and one of the film.", "interface_dipole_eV": "How far joining raises the film's levels against the substrate's, from where a common vacuum level puts them."}, "search": ["the learned potential PET-MAD, with D3's dispersion, relaxed 32 placings of 2 pairs of endings, and has a work of separation of 1.08 J/m² for this one", "ScAlN₂ ends, before relaxing and in one cell of its face, in Sc₂N₂, Al₂N₂ at 1.7 Å", "CaMg₂Bi₂ ends, before relaxing and in one cell of its face, in Mg, Bi at 0.7 Å, Ca at 1.1 Å, Bi at 1.4 Å", "ScAlN₂'s indices are on its ordered cell's axes, and its (100) is the (11-20) face of its parent wurtzite"], "other_endings": ["in the same DFT with ScAlN₂ ending in Al₂N₂, Sc₂N₂ at 1.7 Å, which ranks 0.13 J/m² behind: valence offset +2.96 eV, conduction offset −0.75 eV, dipole −0.48 eV and work of separation 0.95 J/m², with a bare ionisation energy of 6.83 eV for ScAlN₂ and Mg–N nearest across (its joined cell's furthest atom, of Ca, moved 0.71 Å)"], "bonding": "shortest distance across 2.04 Å (Mg–N, the film's atom first); contacts within 1.17 times their covalent radii and 0.7 Å of both atoms' shortest: Mg–N 2.3 per nm² at 2.04–2.06 Å, Ca–N 1.1 per nm² at 2.51 Å, Ca–Sc 1.1 per nm² at 3.19 Å, Bi–Sc 6.9 per nm² at 3.21–3.56 Å", "structure": {"cell_A": [[4.934, 0.0, 0.0], [0.0, 17.747, 0.0], [0.0, 0.0, 57.6]], "symbols": "Al Al N N Sc Sc N N Al Al N N Sc Sc N N Al Al N N Sc Sc N N Al Al N N Sc Sc N N Al Al N N Sc Sc N N Al Al N N Sc Sc N N Al Al N N Sc Sc N N Al Al N N Sc Sc N N Al Al N N Sc Sc N N Al Al N N Sc Sc N N Al Al N N Sc Sc N N Al Al N N Sc Sc N N Al Al N N Sc Sc N N Al Al N N Sc Sc N N Al Al N N Sc Sc N N Al Al N N Sc Sc N N Al Al N N Sc Sc N N Al Al N N Sc Sc N N Mg Bi Ca Bi Mg Mg Bi Ca Bi Mg Mg Bi Ca Bi Mg Mg Bi Ca Bi Mg Mg Bi Ca Bi Mg Mg Bi Ca Bi Mg Mg Bi Ca Bi Mg Mg Bi Ca Bi Mg Mg Bi Ca Bi Mg Mg Bi Ca Bi Mg Mg Bi Ca Bi Mg Mg Bi Ca Bi Mg Mg Bi Ca Bi Mg Mg Bi Ca Bi Mg", "substrate_atoms": 144, "positions_from_the_learned_potential_A": [[2.63, 3.69, 7.5], [0.17, 2.23, 7.5], [4.38, 3.84, 7.19], [1.92, 2.08, 7.19], [4.92, 4.91, 8.81], [2.46, 1.0, 8.81], [2.13, 4.82, 8.9], [4.6, 1.1, 8.9], [2.55, 3.89, 10.55], [0.09, 2.03, 10.55], [4.44, 3.8, 10.5], [1.97, 2.11, 10.5], [4.93, 4.88, 12.18], [2.46, 1.04, 12.18], [2.16, 4.83, 12.18], [4.63, 1.09, 12.18], [2.56, 3.9, 13.84], [0.09, 2.01, 13.84], [4.44, 3.78, 13.84], [1.97, 2.13, 13.84], [4.93, 4.88, 15.5], [2.46, 1.04, 15.5], [2.16, 4.83, 15.5], [4.63, 1.09, 15.5], [2.56, 3.9, 17.16], [0.09, 2.01, 17.16], [4.44, 3.78, 17.16], [1.97, 2.13, 17.16], [4.93, 4.88, 18.82], [2.46, 1.04, 18.82], [2.16, 4.83, 18.82], [4.63, 1.09, 18.82], [2.56, 3.9, 20.48], [0.09, 2.01, 20.48], [4.44, 3.78, 20.48], [1.97, 2.13, 20.48], [4.91, 4.86, 22.19], [2.44, 1.06, 22.21], [2.15, 4.81, 22.17], [4.62, 1.1, 22.2], [2.52, 3.92, 23.86], [0.05, 1.95, 23.94], [4.4, 3.74, 23.9], [1.94, 2.14, 23.95], [4.86, 4.93, 25.48], [2.4, 1.05, 25.59], [2.12, 4.94, 25.47], [4.59, 0.96, 25.66], [2.63, 9.6, 7.5], [0.17, 8.14, 7.5], [4.38, 9.75, 7.19], [1.92, 8.0, 7.19], [4.92, 10.83, 8.81], [2.46, 6.92, 8.81], [2.13, 10.73, 8.9], [4.6, 7.02, 8.9], [2.55, 9.81, 10.55], [0.09, 7.94, 10.55], [4.44, 9.72, 10.5], [1.97, 8.03, 10.5], [4.93, 10.79, 12.18], [2.46, 6.95, 12.18], [2.16, 10.75, 12.18], [4.63, 7.0, 12.18], [2.56, 9.82, 13.84], [0.09, 7.93, 13.84], [4.44, 9.7, 13.84], [1.97, 8.05, 13.84], [4.93, 10.79, 15.5], [2.46, 6.95, 15.5], [2.16, 10.75, 15.5], [4.63, 7.0, 15.5], [2.56, 9.82, 17.16], [0.09, 7.93, 17.16], [4.44, 9.7, 17.16], [1.97, 8.05, 17.16], [4.93, 10.79, 18.82], [2.46, 6.95, 18.82], [2.16, 10.75, 18.82], [4.63, 7.0, 18.82], [2.56, 9.82, 20.48], [0.09, 7.93, 20.48], [4.44, 9.7, 20.48], [1.97, 8.05, 20.48], [4.92, 10.8, 22.15], [2.46, 6.94, 22.13], [2.15, 10.76, 22.11], [4.62, 6.99, 22.05], [2.52, 9.88, 23.79], [0.06, 7.95, 23.67], [4.41, 9.74, 23.87], [1.93, 8.09, 23.78], [4.91, 10.84, 25.55], [2.51, 7.0, 25.39], [2.05, 10.89, 25.32], [4.46, 6.78, 24.98], [2.63, 15.52, 7.5], [0.17, 14.06, 7.5], [4.38, 15.67, 7.19], [1.92, 13.91, 7.19], [4.92, 16.75, 8.81], [2.46, 12.83, 8.81], [2.13, 16.65, 8.9], [4.6, 12.93, 8.9], [2.55, 15.72, 10.55], [0.09, 13.86, 10.55], [4.44, 15.63, 10.5], [1.97, 13.94, 10.5], [4.93, 16.71, 12.18], [2.46, 12.87, 12.18], [2.16, 16.66, 12.18], [4.63, 12.92, 12.18], [2.56, 15.73, 13.84], [0.09, 13.84, 13.84], [4.44, 15.62, 13.84], [1.97, 13.96, 13.84], [4.93, 16.71, 15.5], [2.46, 12.87, 15.5], [2.16, 16.66, 15.5], [4.63, 12.92, 15.5], [2.56, 15.73, 17.16], [0.09, 13.84, 17.16], [4.44, 15.62, 17.16], [1.97, 13.96, 17.16], [4.93, 16.71, 18.82], [2.46, 12.87, 18.82], [2.16, 16.66, 18.82], [4.63, 12.92, 18.82], [2.56, 15.73, 20.48], [0.09, 13.84, 20.48], [4.44, 15.62, 20.48], [1.97, 13.96, 20.48], [0.0, 16.73, 22.12], [2.45, 12.86, 22.14], [2.15, 16.69, 22.05], [4.62, 12.91, 22.13], [2.53, 15.78, 23.69], [0.06, 13.84, 23.77], [4.4, 15.61, 23.78], [1.95, 13.98, 23.82], [0.06, 16.66, 25.41], [2.4, 12.89, 25.48], [2.02, 16.93, 25.04], [4.57, 12.92, 25.4], [2.2, 6.61, 50.41], [4.67, 5.13, 50.25], [2.21, 2.77, 49.7], [4.67, 0.49, 49.63], [4.67, 7.92, 48.8], [4.67, 4.79, 47.34], [2.2, 3.27, 46.57], [4.67, 0.86, 46.32], [4.66, 7.43, 45.92], [2.2, 5.92, 45.23], [2.2, 2.8, 43.72], [4.66, 1.28, 43.03], [4.66, 7.8, 42.69], [2.2, 5.45, 42.36], [4.66, 3.94, 41.67], [4.66, 0.82, 40.16], [4.66, 8.17, 39.46], [2.2, 5.82, 39.13], [4.66, 3.47, 38.8], [2.2, 1.96, 38.11], [4.66, 7.71, 36.6], [2.2, 6.19, 35.9], [4.66, 3.84, 35.57], [2.2, 1.49, 35.24], [4.66, 17.72, 34.55], [2.2, 5.73, 33.03], [4.66, 4.22, 32.34], [2.2, 1.8, 32.0], [2.18, 8.4, 31.73], [4.65, 6.9, 31.06], [4.68, 3.96, 29.52], [2.21, 2.39, 28.79], [2.19, 9.05, 28.67], [4.64, 6.65, 28.16], [2.24, 4.87, 27.51], [4.67, 15.48, 50.41], [2.21, 14.0, 50.25], [4.67, 11.64, 49.7], [2.2, 9.36, 49.63], [2.2, 16.79, 48.8], [2.2, 13.66, 47.34], [4.66, 12.14, 46.57], [2.2, 9.74, 46.32], [2.2, 16.3, 45.92], [4.66, 14.79, 45.23], [4.66, 11.67, 43.72], [2.2, 10.15, 43.03], [2.2, 16.67, 42.69], [4.66, 14.32, 42.36], [2.2, 12.81, 41.67], [2.2, 9.69, 40.16], [2.2, 17.05, 39.46], [4.66, 14.69, 39.13], [2.2, 12.34, 38.8], [4.66, 10.83, 38.11], [2.2, 16.58, 36.6], [4.66, 15.07, 35.9], [2.2, 12.71, 35.57], [4.66, 10.36, 35.24], [2.2, 8.85, 34.55], [4.66, 14.6, 33.03], [2.2, 13.09, 32.34], [4.67, 10.79, 32.02], [4.66, 17.23, 31.56], [2.19, 15.72, 30.82], [2.2, 12.73, 29.47], [4.66, 11.15, 28.78], [4.69, 0.56, 28.13], [2.23, 15.32, 27.84], [4.73, 13.68, 27.32]], "relaxed_positions_A": [[2.63, 3.69, 7.5], [0.17, 2.23, 7.5], [4.38, 3.84, 7.19], [1.92, 2.08, 7.19], [4.92, 4.91, 8.81], [2.46, 1.0, 8.81], [2.13, 4.82, 8.9], [4.6, 1.1, 8.9], [2.55, 3.89, 10.55], [0.09, 2.03, 10.55], [4.44, 3.8, 10.5], [1.97, 2.11, 10.5], [4.93, 4.88, 12.18], [2.46, 1.04, 12.18], [2.16, 4.83, 12.18], [4.63, 1.09, 12.18], [2.56, 3.9, 13.84], [0.09, 2.01, 13.84], [4.44, 3.78, 13.84], [1.97, 2.13, 13.84], [4.93, 4.88, 15.5], [2.46, 1.04, 15.5], [2.16, 4.83, 15.5], [4.63, 1.09, 15.5], [2.56, 3.9, 17.16], [0.09, 2.01, 17.16], [4.44, 3.78, 17.16], [1.97, 2.13, 17.16], [4.93, 4.88, 18.82], [2.46, 1.04, 18.82], [2.16, 4.83, 18.82], [4.63, 1.09, 18.82], [2.56, 3.9, 20.48], [0.09, 2.01, 20.48], [4.44, 3.78, 20.48], [1.97, 2.13, 20.48], [4.9, 4.86, 22.2], [2.43, 1.06, 22.22], [2.14, 4.82, 22.17], [4.61, 1.1, 22.2], [2.52, 3.92, 23.86], [0.05, 1.96, 23.93], [4.4, 3.74, 23.89], [1.94, 2.15, 23.94], [4.86, 4.93, 25.47], [2.4, 1.06, 25.59], [2.11, 4.94, 25.46], [4.59, 0.96, 25.66], [2.63, 9.6, 7.5], [0.17, 8.14, 7.5], [4.38, 9.75, 7.19], [1.92, 8.0, 7.19], [4.92, 10.83, 8.81], [2.46, 6.92, 8.81], [2.13, 10.73, 8.9], [4.6, 7.02, 8.9], [2.55, 9.81, 10.55], [0.09, 7.94, 10.55], [4.44, 9.72, 10.5], [1.97, 8.03, 10.5], [4.93, 10.79, 12.18], [2.46, 6.95, 12.18], [2.16, 10.75, 12.18], [4.63, 7.0, 12.18], [2.56, 9.82, 13.84], [0.09, 7.93, 13.84], [4.44, 9.7, 13.84], [1.97, 8.05, 13.84], [4.93, 10.79, 15.5], [2.46, 6.95, 15.5], [2.16, 10.75, 15.5], [4.63, 7.0, 15.5], [2.56, 9.82, 17.16], [0.09, 7.93, 17.16], [4.44, 9.7, 17.16], [1.97, 8.05, 17.16], [4.93, 10.79, 18.82], [2.46, 6.95, 18.82], [2.16, 10.75, 18.82], [4.63, 7.0, 18.82], [2.56, 9.82, 20.48], [0.09, 7.93, 20.48], [4.44, 9.7, 20.48], [1.97, 8.05, 20.48], [4.91, 10.8, 22.16], [2.46, 6.95, 22.13], [2.14, 10.76, 22.1], [4.61, 6.99, 22.04], [2.52, 9.88, 23.78], [0.06, 7.95, 23.66], [4.4, 9.74, 23.87], [1.93, 8.1, 23.78], [4.91, 10.85, 25.53], [2.51, 7.0, 25.38], [2.04, 10.91, 25.3], [4.46, 6.77, 24.97], [2.63, 15.52, 7.5], [0.17, 14.06, 7.5], [4.38, 15.67, 7.19], [1.92, 13.91, 7.19], [4.92, 16.75, 8.81], [2.46, 12.83, 8.81], [2.13, 16.65, 8.9], [4.6, 12.93, 8.9], [2.55, 15.72, 10.55], [0.09, 13.86, 10.55], [4.44, 15.63, 10.5], [1.97, 13.94, 10.5], [4.93, 16.71, 12.18], [2.46, 12.87, 12.18], [2.16, 16.66, 12.18], [4.63, 12.92, 12.18], [2.56, 15.73, 13.84], [0.09, 13.84, 13.84], [4.44, 15.62, 13.84], [1.97, 13.96, 13.84], [4.93, 16.71, 15.5], [2.46, 12.87, 15.5], [2.16, 16.66, 15.5], [4.63, 12.92, 15.5], [2.56, 15.73, 17.16], [0.09, 13.84, 17.16], [4.44, 15.62, 17.16], [1.97, 13.96, 17.16], [4.93, 16.71, 18.82], [2.46, 12.87, 18.82], [2.16, 16.66, 18.82], [4.63, 12.92, 18.82], [2.56, 15.73, 20.48], [0.09, 13.84, 20.48], [4.44, 15.62, 20.48], [1.97, 13.96, 20.48], [-0.0, 16.74, 22.12], [2.45, 12.87, 22.15], [2.14, 16.69, 22.05], [4.61, 12.91, 22.13], [2.54, 15.78, 23.69], [0.06, 13.84, 23.77], [4.4, 15.61, 23.77], [1.95, 13.98, 23.83], [0.07, 16.66, 25.39], [2.39, 12.9, 25.48], [2.02, 16.94, 25.03], [4.57, 12.92, 25.41], [2.2, 6.61, 50.42], [4.67, 5.13, 50.26], [2.2, 2.77, 49.71], [4.66, 0.49, 49.65], [4.67, 7.92, 48.81], [4.66, 4.79, 47.35], [2.19, 3.27, 46.58], [4.66, 0.87, 46.34], [4.66, 7.43, 45.94], [2.19, 5.92, 45.24], [2.19, 2.8, 43.73], [4.66, 1.28, 43.04], [4.66, 7.8, 42.71], [2.19, 5.45, 42.37], [4.66, 3.94, 41.68], [4.66, 0.82, 40.17], [4.66, 8.18, 39.48], [2.19, 5.82, 39.14], [4.66, 3.47, 38.81], [2.19, 1.96, 38.12], [4.66, 7.71, 36.61], [2.19, 6.2, 35.92], [4.66, 3.84, 35.58], [2.19, 1.49, 35.25], [4.66, 17.73, 34.56], [2.19, 5.73, 33.05], [4.66, 4.22, 32.35], [2.2, 1.81, 32.01], [2.18, 8.42, 31.74], [4.64, 6.91, 31.09], [4.67, 3.92, 29.53], [2.21, 2.37, 28.78], [2.19, 9.02, 28.65], [4.66, 6.63, 28.19], [2.24, 4.88, 27.49], [4.67, 15.49, 50.42], [2.2, 14.01, 50.26], [4.67, 11.64, 49.71], [2.2, 9.37, 49.65], [2.2, 16.8, 48.81], [2.2, 13.67, 47.35], [4.66, 12.14, 46.58], [2.2, 9.74, 46.34], [2.19, 16.31, 45.94], [4.66, 14.79, 45.24], [4.66, 11.67, 43.73], [2.19, 10.16, 43.04], [2.19, 16.68, 42.71], [4.66, 14.33, 42.37], [2.19, 12.81, 41.68], [2.19, 9.69, 40.17], [2.19, 17.05, 39.48], [4.66, 14.7, 39.14], [2.19, 12.35, 38.81], [4.66, 10.83, 38.12], [2.19, 16.59, 36.61], [4.66, 15.07, 35.92], [2.19, 12.72, 35.58], [4.66, 10.37, 35.25], [2.19, 8.85, 34.56], [4.66, 14.61, 33.05], [2.19, 13.09, 32.35], [4.66, 10.79, 32.02], [4.66, 17.26, 31.58], [2.19, 15.73, 30.85], [2.2, 12.71, 29.48], [4.66, 11.13, 28.77], [4.68, 0.53, 28.13], [2.23, 15.31, 27.87], [4.73, 13.7, 27.31]], "largest_force_eV_per_A": 0.023}, "notes_on_the_results": {"warnings": ["Alone, the slab of ScAlN₂ has states deep in its gap, as a face that isn't fully reconstructed does. Its bare levels, the dipole and the work may therefore be far from a real surface's, and so may the line-up where the crystals hardly bond.", "The comparison with measurements had no search of the whole zone, and took every spin–orbit shift from r²SCAN, so it doesn't test how the edges of CaMg₂Bi₂ are found here."]}, "run_times": ["structure search with the learned potential PET-MAD and D3 (214 atoms): 606 s on 16 vCPUs (AMD EPYC).", "r²SCAN+rVV10 potentials and edges of a bulk crystal in our DFT code, 2 runs (5 to 8 atoms): 4 to 5 s each on 16 vCPUs (AMD EPYC).", "HSE06 band edges of a bulk crystal in our DFT code, 2 runs (5 to 8 atoms): 5 to 15 s each on 16 vCPUs (AMD EPYC).", "r²SCAN+rVV10 relaxation of a slab in our DFT code, 5 runs (70 to 214 atoms): 86 to 1,606 s each on 16 vCPUs (AMD EPYC).", "r²SCAN+rVV10 single point of a slab in our DFT code, 5 runs (70 to 214 atoms): 65 to 581 s each on 16 vCPUs (AMD EPYC, Intel Xeon).", "HSE06 band edges of ScAlN₂, at listed points and over the zone, in our DFT code (8 atoms): 7 s on 16 vCPUs (Intel Xeon).", "HSE06 band edges of CaMg₂Bi₂, at listed points and over the zone, in our DFT code (5 atoms): 13 s on 16 vCPUs (AMD EPYC).", "HSE06 band edges of CaMg₂Bi₂ over the zone, without and with spin–orbit coupling, each started from r²SCAN, in our DFT code (5 atoms): 109 s on 16 vCPUs (Intel Xeon)."]}